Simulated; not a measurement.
{"formula": "Ca5Rh2Au", "space_group": "I4/mcm", "property": "orbital make-up of the electronic states", "method": {"name": "r²SCAN, with Löwdin's projections of the states", "program": "our DFT code", "known_error": "In our tests on 61 crystals, our DFT code and VASP agreed within 0.05 eV on a centre and 1 point on a share nine times in ten, but another choice of orbitals often changes a share by 10 to 60% of itself, and typically moves a centre by 0.1 eV, or by 0.3 for an early metal's d and 0.7 for a metal's p."}, "notes": ["Our DFT code projects the states on free atoms' orbitals, made orthogonal by Löwdin's method, and our own script averages over energy, so counts and shares are approximate.", "A shell's centre is the mean energy of the middle 80% of its filled states, over all its element's atoms, and its marks are the means around their 10% and 90% points. Its count includes its share of the bonds, so a formally empty shell has one too.", "Energies are from the Fermi level, and states are counted down to −12 eV. A shell may have gaps between its marks, so its centre is a mean and needn't be a level. Weight in a distant band can pull a mark far out, and the centre too.", "Densities of states are of both spins, and are converged to about 5%, except beside narrow peaks and in dips. Those at the Fermi level are averaged over about 0.1 eV, so beside a steep edge they take in its tail.", "The rest of the states lies in shells that aren't named, such as most elements' outer s, or in no orbital, as between the atoms. Most metals' empty p shells aren't projected on, so their neighbours' counts and shares take in part of that weight.", "The empty d shell of Ca is projected on for the shares, and not for the counts.", "The d shell of Ca is wide enough to take in part of the neighbours' states, so its weight at the Fermi level can be too high.", "These states are calculated without spin–orbit coupling, which would split Au 5d."], "values": {"filled_shells": {"Rh 4d": {"electrons_per_atom": 9.0, "centre_eV": -1.8, "lower_mark_eV": -2.6, "upper_mark_eV": -0.9}, "Au 5d": {"electrons_per_atom": 9.9, "centre_eV": -4.71, "lower_mark_eV": -4.8, "upper_mark_eV": -4.6}}, "states_at_the_fermi_level_per_eV_per_atom": 0.51, "mean_states_per_eV_per_atom_in_ranges_from_the_fermi_level": {"−1.5 to 0 eV": 0.76, "−0.3 to 0 eV": 0.49, "0 to 0.3 eV": 0.63, "0 to 1.5 eV": 0.63}, "shares_at_the_fermi_level_percent": {"Ca 3d": 41, "Rh 4d": 20, "Au 5d": 1, "the rest": 38}, "states_at_the_fermi_level_per_eV_per_atom_of_its_element": {"Ca 3d": 0.34, "Rh 4d": 0.42, "Au 5d": 0.029}}, "structure": {"cell": {"a": 7.652, "c": 14.053}, "sites": [["Ca", "4c", 0, 0, 0], ["Ca", "16l", 0.1697, 0.6697, 0.1361], ["Rh", "8h", 0.377, 0.877, 0], ["Au", "4a", 0, 0, 0.25]], "relaxed_in": "r²SCAN", "starting_structure": "a guess, made by putting other elements into another crystal's structure, and relaxing or resizing it with learned potentials"}, "ground_state": {"method": "r²SCAN", "program": "our DFT code", "energy_above_hull_meV_per_atom": 0, "magnetic_order": "none"}, "notes_on_the_results": {"notes": ["Within 1.5 eV of the Fermi level the density of states, per eV and atom and averaged over about 0.1 eV, is highest (1.56) at −1.00 eV. It stays above half of that from −1.28 to −0.78 eV. Within 1.5 eV of the Fermi level it is lowest (0.36) at −0.50 eV."]}, "run_times": {"this_property": ["Our DFT code, r²SCAN single point with density of states, 2 runs (16 atoms, 6×6×6 k-mesh, 10×10×10 k-mesh for the density of states): 39 to 40 s each on 16 vCPUs (AMD EPYC).", "Of these, the runs added for the analysis of the shells (methods run: r²SCAN) used 10 vCPU-minutes.", "Of these, the runs added for the analysis of the Fermi level (methods run: r²SCAN) used 11 vCPU-minutes.", "A calculation may also rest on runs that weren't added for it."]}}